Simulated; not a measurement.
{"material": "Pm-3m TbHg(110) on I-4 Cu₂ZnSnS₄(100)", "family": "metals on semiconductors and insulators", "design": {"substrate": "Cu2ZnSnS4", "film": "TbHg", "fit": 1}, "method": "One abrupt interface between two stoichiometric slabs in vacuum, at 0 K, with the film strained to the substrate. Indices are on the axes of each space group's standard setting. Each crystal was relaxed beforehand in r²SCAN+rVV10 in VASP. The learned potential PET-MAD ranked its faces and endings, and with D3 chose the arrangement, and but for magnetic metals and some other magnets set the film's thinning and inner displacements and each slab's far face, which DFT holds as they are. r²SCAN+rVV10 in our DFT code (PAW, 480 eV, dipole correction) relaxed up to 6 Å on each side of the interface, and the same atoms of each slab alone, for up to three pairs of endings. The values are those of the pair with the highest work of separation less the cost of its two cuts, which is the potential's less what the bare slabs gain in DFT. Band edges are those of the unstrained bulk crystals in HSE06, plus any spin–orbit shift from r²SCAN in VASP, lined up by the atoms' potentials in each slab's middle, and followed to the interface along any field there.", "check_against_measurements": {"summary": "The barriers were compared with published measurements on 249 pairs, whatever face was measured and with a pair's two barriers related by its measured gap, and were 0.45 eV off for electrons and 0.53 for holes (root mean square), with the largest misses on wide gaps. Their differences between two substrates under one metal beat predicting none, though for electrons only narrowly without the gaps of over 5 eV, but those between two metals on one substrate didn't: they were 0.44 eV off against 0.38, though 70% of those measured at 0.2 eV or more had the right sign. The works were compared with those of 62 pairs, mostly from liquid drops on ceramics or glass and then raised by 28% (the median by which the solid metals' calculated surface energies exceed their liquids' measured surface tensions), and were 0.76 J/m² too high on average, most of all on nitrides, SiC and diamond, and their differences were worse than predicting none (1.04 against 0.54 J/m²). The dipole is unchecked. Where two metals' barriers were calculated to differ by 0.65 eV or more, the measured difference was typically a third of that, so a ranking of metals is the calculation's, and may not hold in real contacts. The 25 electron barriers that were calculated at 0.6 eV or less, with 1.5 eV or more for holes, were 0.5 eV too low on average. About a fifth of the library was added after this comparison: most of its magnets, ordered alloys and semimetals, every crystal of over 24 atoms, and those with Pr, Nd or a noble gas. Eleven electron barriers with those metals, seven of them Cr's, were then 0.77 eV off, or 0.43 without Cr on BN, which was 2.2 eV too low. Three more were stopped unfinished.", "properties": {"electron barrier": {"bar": "missed, with an error in a change of substrate of 0.63 eV, against a bar of 0.40 and 1.31 for predicting no change", "least_change_taken_as_resolved": "0.65 eV"}, "hole barrier": {"bar": "missed, with an error in a change of substrate of 0.80 eV, against a bar of 0.40 and 1.71 for predicting no change", "least_change_taken_as_resolved": "0.8 eV"}}, "failed": {"a barrier's change between two metals on one substrate": "an error of 0.44 eV, against a bar of 0.40 and 0.38 for predicting no change", "work of separation": "an error in a change of 1.04 J/m², against a bar of 0.45 and 0.54 for predicting no change"}}, "warnings": ["The 4f electrons of Tb are held in the core, as for a trivalent atom, by pslibrary's PAW files with an added f projector that was set by agreement with VASP.", "Nothing tests how far the two crystals would react in time, or whether this interface could be grown. Other faces, endings or oxygen contents can give very different values."], "caution": "Some of these results are doubtful; see the notes after them.", "substrate": {"formula": "Cu2ZnSnS4", "space_group": "I-4", "lattice_lengths_A": [5.396, 5.396, 10.769], "face": "(100)", "cells_in_the_ending": 1, "outer_planes_before_relaxing": "S₂, Cu₂ZnSn at 1.4 Å, S₄ at 2.8 Å (the cut goes through a plane of S₄, and leaves it partly filled, with S₂)", "on_the_relaxed_bare_face": "each element's outermost atom lies at a depth of 0.0 Å for S, 1.2 Å for Sn, 1.4 Å for Zn and 1.6 Å for Cu", "hse06_gap_eV": 1.33, "r2scan_rvv10_gap_without_spin_orbit_coupling_eV": 0.49, "spin_orbit_coupling_included": true, "bare_ionisation_energy_eV": 5.66, "bare_electron_affinity_eV": 4.33}, "film": {"formula": "TbHg", "space_group": "Pm-3m", "lattice_lengths_A": [3.695, 3.695, 3.695], "face": "(110)", "cells_in_the_ending": 1, "outer_planes_before_relaxing": "TbHg, TbHg at 2.6 Å", "on_the_relaxed_bare_face": "each element's outermost atom lies at a depth of 0.0 Å for Hg and 0.0 Å for Tb", "note": "The lattice lengths are the unstrained crystal's, and the bare levels the strained film's.", "bare_work_function_eV": 3.78}, "fit": "3 cells of TbHg(110) on 1 of Cu₂ZnSnS₄(100), with [1-10] along [010], in 58.1 Å² and 102 atoms; the film is strained by +3.3% and −2.8% in the plane and +0.6% along its normal", "values": {"electron_barrier_eV": 0.32, "hole_barrier_eV": 1.01, "work_of_separation_J_per_m2": 2.14, "shortest_distance_across_A": 2.59, "interface_dipole_eV": -0.88}, "standard_errors": {}, "definitions": {"electron_barrier_eV": "The substrate's conduction edge less the Fermi level.", "hole_barrier_eV": "The Fermi level less the substrate's valence edge.", "work_of_separation_J_per_m2": "The energy to part the interface into two relaxed slabs, with the film still strained.", "shortest_distance_across_A": "The shortest distance between an atom of the substrate and one of the film.", "interface_dipole_eV": "How far joining raises the film's levels against the substrate's, from where a common vacuum level puts them."}, "search": ["the learned potential PET-MAD, with D3's dispersion, relaxed 32 placings of 2 pairs of endings, and has a work of separation of 2.18 J/m² for this one", "Cu₂ZnSnS₄ ends, before relaxing and in one cell of its face, in S₂, Cu₂ZnSn at 1.4 Å, S₄ at 2.8 Å (the cut goes through a plane of S₄, and leaves it partly filled, with S₂)", "TbHg ends, before relaxing and in one cell of its face, in TbHg, TbHg at 2.6 Å", "the potential has no spin, and was given Y in place of Tb"], "other_endings": ["in the same DFT with Cu₂ZnSnS₄ ending in another arrangement of the same planes, which ranks 0.24 J/m² behind: electron barrier 0.22 eV, hole barrier 1.11 eV, dipole −1.66 eV and work of separation 1.85 J/m², with a bare ionisation energy of 6.54 eV for Cu₂ZnSnS₄ and Tb–S nearest across (its joined cell's furthest atom, of S, moved 2.68 Å; less sure, for charge in r²SCAN's own bands, a rearranged joined cell and the start of a reaction or of mixing)"], "bonding": "shortest distance across 2.59 Å (Tb–S, the film's atom first); contacts within 1.17 times their covalent radii and 0.7 Å of both atoms' shortest: Tb–S 12.0 per nm² at 2.59–2.83 Å, Hg–S 1.7 per nm² at 2.62 Å, Hg–Cu 3.4 per nm² at 2.75–2.82 Å, Tb–Cu 3.4 per nm² at 3.01–3.16 Å, Tb–Zn 1.7 per nm² at 3.28 Å", "structure": {"cell_A": [[5.396, 0.0, 0.0], [0.0, 10.769, 0.0], [0.0, 0.0, 50.4]], "symbols": "S S Cu Cu Zn Sn S S S S Cu Cu Zn Sn S S S S Cu Cu Zn Sn S S S S Cu Cu Zn Sn S S S S Cu Cu Zn Sn S S S S Cu Cu Zn Sn S S S S Cu Cu Zn Sn S S S S Cu Cu Zn Sn S S S S Cu Cu Zn Sn S S Tb Hg Tb Hg Tb Hg Tb Hg Tb Hg Tb Hg Tb Hg Tb Hg Tb Hg Tb Hg Tb Hg Tb Hg Tb Hg Tb Hg Tb Hg", "substrate_atoms": 72, "positions_from_the_learned_potential_A": [[3.37, 6.27, 7.1], [1.84, 4.8, 7.0], [0.35, 10.39, 8.98], [2.26, 3.33, 8.59], [5.39, 5.52, 8.39], [2.12, 8.34, 8.21], [1.5, 1.41, 9.52], [4.07, 4.08, 9.67], [4.01, 9.3, 9.69], [1.25, 6.74, 9.9], [2.71, 5.37, 10.99], [5.34, 8.12, 11.14], [2.77, 10.75, 10.99], [0.04, 2.68, 11.08], [4.07, 6.67, 12.34], [1.29, 9.52, 12.35], [1.46, 4.08, 12.45], [4.01, 1.29, 12.47], [5.4, 0.0, 13.75], [2.7, 2.69, 13.75], [5.4, 5.38, 13.75], [2.7, 8.08, 13.75], [1.39, 1.3, 15.02], [3.97, 4.08, 15.06], [4.13, 9.47, 15.14], [1.31, 6.68, 15.18], [2.7, 5.38, 16.45], [5.4, 8.08, 16.45], [2.7, 0.0, 16.45], [5.4, 2.69, 16.45], [4.09, 6.68, 17.72], [1.27, 9.47, 17.75], [1.43, 4.08, 17.84], [4.0, 1.3, 17.88], [5.4, 0.0, 19.15], [2.7, 2.69, 19.15], [5.4, 5.38, 19.15], [2.7, 8.08, 19.15], [1.39, 1.3, 20.42], [3.97, 4.08, 20.45], [4.13, 9.47, 20.54], [1.31, 6.68, 20.57], [2.7, 5.38, 21.84], [5.4, 8.08, 21.84], [2.7, 0.0, 21.84], [5.4, 2.69, 21.84], [4.09, 6.68, 23.11], [1.27, 9.47, 23.15], [1.43, 4.08, 23.24], [4.0, 1.3, 23.27], [5.4, 0.0, 24.54], [2.7, 2.69, 24.54], [5.4, 5.38, 24.54], [2.7, 8.08, 24.54], [1.37, 1.3, 25.81], [4.01, 4.1, 25.78], [4.04, 9.53, 26.0], [1.27, 6.72, 25.98], [2.66, 5.33, 27.16], [0.02, 8.16, 27.24], [2.32, 10.53, 27.22], [5.02, 2.36, 27.2], [4.02, 6.73, 28.37], [1.07, 9.42, 28.84], [1.48, 3.72, 28.38], [3.29, 0.83, 30.4], [5.32, 10.36, 30.73], [2.94, 1.96, 28.55], [5.3, 5.32, 29.55], [2.97, 8.24, 30.13], [4.59, 3.8, 31.14], [1.72, 6.03, 30.84], [2.84, 10.48, 43.33], [0.14, 1.51, 43.4], [0.14, 10.48, 40.74], [2.84, 1.51, 40.75], [2.84, 10.48, 38.12], [0.14, 1.51, 38.12], [0.13, 10.49, 35.51], [2.94, 1.56, 35.31], [2.76, 10.47, 32.65], [0.15, 1.37, 32.98], [2.84, 3.3, 43.33], [0.14, 5.1, 43.4], [0.14, 3.3, 40.74], [2.84, 5.1, 40.75], [2.84, 3.3, 38.12], [0.14, 5.1, 38.12], [0.21, 3.26, 35.45], [2.85, 4.97, 35.54], [1.94, 3.2, 31.06], [5.36, 5.24, 33.21], [2.84, 6.89, 43.33], [0.14, 8.69, 43.4], [0.14, 6.89, 40.74], [2.84, 8.69, 40.75], [2.84, 6.89, 38.12], [0.14, 8.69, 38.12], [0.13, 6.92, 35.58], [2.84, 8.79, 35.5], [2.69, 6.86, 33.09], [0.08, 8.7, 32.94]], "relaxed_positions_A": [[3.37, 6.27, 7.1], [1.84, 4.8, 7.0], [0.35, 10.39, 8.98], [2.26, 3.33, 8.59], [5.39, 5.52, 8.39], [2.12, 8.34, 8.21], [1.5, 1.41, 9.52], [4.07, 4.08, 9.67], [4.01, 9.3, 9.69], [1.25, 6.74, 9.9], [2.71, 5.37, 10.99], [5.34, 8.12, 11.14], [2.77, 10.75, 10.99], [0.04, 2.68, 11.08], [4.07, 6.67, 12.34], [1.29, 9.52, 12.35], [1.46, 4.08, 12.45], [4.01, 1.29, 12.47], [5.4, 0.0, 13.75], [2.7, 2.69, 13.75], [5.4, 5.38, 13.75], [2.7, 8.08, 13.75], [1.39, 1.3, 15.02], [3.97, 4.08, 15.06], [4.13, 9.47, 15.14], [1.31, 6.68, 15.18], [2.7, 5.38, 16.45], [5.4, 8.08, 16.45], [2.7, 0.0, 16.45], [5.4, 2.69, 16.45], [4.09, 6.68, 17.72], [1.27, 9.47, 17.75], [1.43, 4.08, 17.84], [4.0, 1.3, 17.88], [5.4, 0.0, 19.15], [2.7, 2.69, 19.15], [5.4, 5.38, 19.15], [2.7, 8.08, 19.15], [1.39, 1.3, 20.42], [3.97, 4.08, 20.45], [4.13, 9.47, 20.54], [1.31, 6.68, 20.57], [2.7, 5.38, 21.84], [5.4, 8.08, 21.84], [2.7, 0.0, 21.84], [5.4, 2.69, 21.84], [4.09, 6.68, 23.11], [1.27, 9.47, 23.15], [1.43, 4.08, 23.24], [4.0, 1.3, 23.27], [5.4, 0.0, 24.54], [2.7, 2.69, 24.54], [5.4, 5.38, 24.54], [2.7, 8.08, 24.54], [1.37, 1.31, 25.82], [4.0, 4.1, 25.77], [4.03, 9.52, 26.01], [1.27, 6.73, 25.98], [2.66, 5.31, 27.16], [0.02, 8.14, 27.27], [2.23, 10.44, 27.17], [4.98, 2.35, 27.23], [4.02, 6.7, 28.37], [1.04, 9.42, 28.85], [1.45, 3.74, 28.38], [3.26, 0.86, 30.41], [5.26, 10.36, 30.78], [2.83, 1.91, 28.52], [5.31, 5.31, 29.58], [2.97, 8.25, 30.12], [4.61, 3.8, 31.19], [1.77, 6.04, 30.81], [2.81, 10.5, 43.3], [0.11, 1.53, 43.38], [0.11, 10.5, 40.72], [2.81, 1.54, 40.73], [2.81, 10.51, 38.1], [0.11, 1.53, 38.1], [0.18, 10.52, 35.53], [2.99, 1.58, 35.31], [2.72, 10.47, 32.66], [0.1, 1.36, 32.96], [2.81, 3.32, 43.3], [0.11, 5.12, 43.38], [0.11, 3.33, 40.72], [2.81, 5.13, 40.73], [2.81, 3.33, 38.1], [0.11, 5.12, 38.1], [0.28, 3.28, 35.43], [2.92, 5.01, 35.55], [1.96, 3.23, 31.08], [5.31, 5.31, 33.22], [2.81, 6.91, 43.3], [0.11, 8.71, 43.38], [0.11, 6.91, 40.72], [2.81, 8.72, 40.73], [2.81, 6.92, 38.1], [0.11, 8.71, 38.1], [0.13, 6.94, 35.6], [2.87, 8.85, 35.45], [2.62, 6.86, 33.12], [0.04, 8.69, 32.95]], "largest_force_eV_per_A": 0.021}, "notes_on_the_results": {"known_limit": "Against measurements of liquid metals on crystals with a gap, this method's works of separation did worse than predicting no change. They are those of ideal, clean faces, and can be many times the measured ones, above all on diamond, SiC and nitrides. Where our DFT code holds a lanthanide's 4f shell in the core, it uses pslibrary's PAW files with an added f projector. That projector was set by agreement with VASP, so a repeat in VASP isn't wholly independent. Our DFT code often warns that a k-mesh, which is shifted off Γ, lacks the crystal's symmetry. For 107 bulk crystals with that warning, the HSE06 gaps were within 0.1 eV of VASP's. Its effect on the slabs is untested. ", "warnings": ["Cu₂ZnSnS₄'s bare levels, and so the dipole, are those of its partly filled plane, and may be far from a real surface's. So may the line-up, where the crystals hardly bond.", "The joined cell has rearranged, moving an atom of S in Cu₂ZnSnS₄ by 1.9 Å and an atom of Tb in TbHg by 2.0 Å, and another search could end elsewhere.", "The crystals have begun to react or mix, and the values include that. These atoms have lost at least half of their shortest bonds to their own crystal, and are bonded to the other: 1 S of Cu₂ZnSnS₄ (from Zn to Tb), 1 S of Cu₂ZnSnS₄ (from Cu to Hg) and 1 Tb of TbHg (from Hg to S)."]}, "run_times": ["structure search with the learned potential PET-MAD and D3 (102 atoms): 191 s on 16 vCPUs (AMD EPYC).", "r²SCAN+rVV10 potentials and edges of a bulk crystal in our DFT code (8 atoms): 14 s on 16 vCPUs (AMD EPYC).", "HSE06 band edges of a bulk crystal in our DFT code (8 atoms): 19 s on 16 vCPUs (AMD EPYC).", "r²SCAN+rVV10 relaxation of a slab in our DFT code, 5 runs (30 to 102 atoms): 59 to 423 s each on 16 vCPUs (AMD EPYC, Intel Xeon).", "r²SCAN+rVV10 single point of a slab in our DFT code, 5 runs (30 to 102 atoms): 38 to 472 s each on 16 vCPUs (AMD EPYC, Intel Xeon)."]}